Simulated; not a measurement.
{"series": "Wet etching by OH⁻, with 4 further water molecules: Si–OSiH₃, with OH or OSiH₃ on the centre", "what_changes": "the number of OSiH₃ groups on the centre", "about": "These values are gathered from the members' own records, and the series may have further members that aren't given here. A pair of members is compared in the methods that have both. The methods disagree on it if two put it in opposite orders, each by more than any stated margin, and it's otherwise too close to tell if one is within that margin. Signs are counted likewise. A percentage is null where the mean size is within the margin. Agreement between methods doesn't show that they're right.", "quantities": [{"quantity": "the free-energy barrier at 25 °C, in kJ/mol, as the largest rise from the separate reactants, their complex or an intermediate", "methods_and_checks": ["Each cluster is a free molecule, whose name gives the bond that breaks after a dash, or as atoms 1 and 2 of its SMILES, and one step's rate isn't a film's etch rate. The functionals' values are def2-TZVPD single points by PySCF 2.15.1, in SMD water unless another continuum is named, on B3LYP-D4's structures, which a learned potential proposed, and with B3LYP-D4's vibrations. Any CCSD(T) is Psi4 1.11's DLPNO, with MP2's correction to the basis limit and ωB97M-V's solvation. The separate reactants are the cluster alone, and the etchant with its waters, each at 1 mol/L but for water, which is pure. Every method's barrier is along the path whose top is the lowest found by ωB97M-V, though it may start from a minimum beside that path, and every method's highest free energy is on that same path, which needn't be the lowest by the other methods. These calculations missed their check against measurements. ωB97M-V's barriers are 13 kJ/mol (17%) off on average for molecules in water, and order 49 of 53 clearly different pairs rightly, but its differences are about as far off as the measured ones are large. Against films' etch rates it's 27 kJ/mol (30%) off for Si, Ge and their compounds, and 44 (54%) too low for metals' oxides. It orders only 24 of 35 clear pairs of films rightly, and wrongly makes nitride faster than silica in dilute HF, and Ge slower than Si in H₂O₂.", "Water's own path also runs in such a bath, so a barrier above water's doesn't mean that this etchant slows the step."], "members": [{"member": "Si(OH)₃–OSiH₃", "note": "Associative.", "ωB97M-V": 61.2, "PBE0-D3(BJ)": 69.9, "r²SCAN-D4": 63.6, "LC-ωPBE-D3(BJ)": 67.3, "ωB97M-V in C-PCM": 58.2}, {"member": "Si(OSiH₃)(OH)₂–OSiH₃", "note": "Associative.", "ωB97M-V": 63.6, "PBE0-D3(BJ)": 71.4, "r²SCAN-D4": 65.8, "LC-ωPBE-D3(BJ)": 69.9, "ωB97M-V in C-PCM": 59.8}], "agreement": {"margin": 4.0, "all methods": {"on_each_member's_sign": {"agree": 2, "disagree": 0}, "on_each_pair's_order": {"agree": 0, "disagree": 0, "too_close_to_tell": 1}}, "PBE0-D3(BJ) against ωB97M-V": {"on_each_member's_sign": {"agree": 2, "disagree": 0}, "on_each_pair's_order": {"agree": 0, "disagree": 0, "too_close_to_tell": 1}, "mean_difference": 8.25, "mean_absolute_difference_as_percent_of_the_mean_size": 13.2, "mean_absolute_difference_in_changes_between_members_as_percent_of_their_mean_size": null}, "r²SCAN-D4 against ωB97M-V": {"on_each_member's_sign": {"agree": 2, "disagree": 0}, "on_each_pair's_order": {"agree": 0, "disagree": 0, "too_close_to_tell": 1}, "mean_difference": 2.3, "mean_absolute_difference_as_percent_of_the_mean_size": 3.7, "mean_absolute_difference_in_changes_between_members_as_percent_of_their_mean_size": null}, "LC-ωPBE-D3(BJ) against ωB97M-V": {"on_each_member's_sign": {"agree": 2, "disagree": 0}, "on_each_pair's_order": {"agree": 0, "disagree": 0, "too_close_to_tell": 1}, "mean_difference": 6.2, "mean_absolute_difference_as_percent_of_the_mean_size": 9.9, "mean_absolute_difference_in_changes_between_members_as_percent_of_their_mean_size": null}, "ωB97M-V in C-PCM against ωB97M-V": {"on_each_member's_sign": {"agree": 2, "disagree": 0}, "on_each_pair's_order": {"agree": 0, "disagree": 0, "too_close_to_tell": 1}, "mean_difference": -3.4, "mean_absolute_difference_as_percent_of_the_mean_size": 5.4, "mean_absolute_difference_in_changes_between_members_as_percent_of_their_mean_size": null}}}, {"quantity": "the path's highest free energy above the separate reactants at 25 °C, in kJ/mol", "methods_and_checks": ["Each cluster is a free molecule, whose name gives the bond that breaks after a dash, or as atoms 1 and 2 of its SMILES, and one step's rate isn't a film's etch rate. The functionals' values are def2-TZVPD single points by PySCF 2.15.1, in SMD water unless another continuum is named, on B3LYP-D4's structures, which a learned potential proposed, and with B3LYP-D4's vibrations. Any CCSD(T) is Psi4 1.11's DLPNO, with MP2's correction to the basis limit and ωB97M-V's solvation. The separate reactants are the cluster alone, and the etchant with its waters, each at 1 mol/L but for water, which is pure. Every method's barrier is along the path whose top is the lowest found by ωB97M-V, though it may start from a minimum beside that path, and every method's highest free energy is on that same path, which needn't be the lowest by the other methods. These calculations missed their check against measurements. ωB97M-V's barriers are 13 kJ/mol (17%) off on average for molecules in water, and order 49 of 53 clearly different pairs rightly, but its differences are about as far off as the measured ones are large. Against films' etch rates it's 27 kJ/mol (30%) off for Si, Ge and their compounds, and 44 (54%) too low for metals' oxides. It orders only 24 of 35 clear pairs of films rightly, and wrongly makes nitride faster than silica in dilute HF, and Ge slower than Si in H₂O₂.", "Water's own path also runs in such a bath, so a barrier above water's doesn't mean that this etchant slows the step."], "members": [{"member": "Si(OH)₃–OSiH₃", "ωB97M-V": 45.5, "PBE0-D3(BJ)": 48.6, "r²SCAN-D4": 42.9, "LC-ωPBE-D3(BJ)": 53.6, "ωB97M-V in C-PCM": 38.3}, {"member": "Si(OSiH₃)(OH)₂–OSiH₃", "ωB97M-V": 47.3, "PBE0-D3(BJ)": 51.0, "r²SCAN-D4": 44.0, "LC-ωPBE-D3(BJ)": 56.0, "ωB97M-V in C-PCM": 39.5}], "agreement": {"margin": 4.0, "all methods": {"on_each_member's_sign": {"agree": 2, "disagree": 0}, "on_each_pair's_order": {"agree": 0, "disagree": 0, "too_close_to_tell": 1}}, "PBE0-D3(BJ) against ωB97M-V": {"on_each_member's_sign": {"agree": 2, "disagree": 0}, "on_each_pair's_order": {"agree": 0, "disagree": 0, "too_close_to_tell": 1}, "mean_difference": 3.4, "mean_absolute_difference_as_percent_of_the_mean_size": 7.3, "mean_absolute_difference_in_changes_between_members_as_percent_of_their_mean_size": null}, "r²SCAN-D4 against ωB97M-V": {"on_each_member's_sign": {"agree": 2, "disagree": 0}, "on_each_pair's_order": {"agree": 0, "disagree": 0, "too_close_to_tell": 1}, "mean_difference": -2.95, "mean_absolute_difference_as_percent_of_the_mean_size": 6.4, "mean_absolute_difference_in_changes_between_members_as_percent_of_their_mean_size": null}, "LC-ωPBE-D3(BJ) against ωB97M-V": {"on_each_member's_sign": {"agree": 2, "disagree": 0}, "on_each_pair's_order": {"agree": 0, "disagree": 0, "too_close_to_tell": 1}, "mean_difference": 8.4, "mean_absolute_difference_as_percent_of_the_mean_size": 18.1, "mean_absolute_difference_in_changes_between_members_as_percent_of_their_mean_size": null}, "ωB97M-V in C-PCM against ωB97M-V": {"on_each_member's_sign": {"agree": 2, "disagree": 0}, "on_each_pair's_order": {"agree": 0, "disagree": 0, "too_close_to_tell": 1}, "mean_difference": -7.5, "mean_absolute_difference_as_percent_of_the_mean_size": 16.2, "mean_absolute_difference_in_changes_between_members_as_percent_of_their_mean_size": null}}}]}